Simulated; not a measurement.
{"series": "Selective deposition: RuO₄ [ruthenium tetroxide] on a layer of MeSH [methanethiol] on each surface", "what_changes": "the surface", "about": "These values are gathered from the members' own records, and the series may have further members that aren't given here. A pair of members is compared in the methods that have both. The methods disagree on it if two put it in opposite orders, each by more than any stated margin, and it's otherwise too close to tell if one is within that margin. Signs are counted likewise. A percentage is null where the mean size is within the margin. Agreement between methods doesn't show that they're right.", "quantities": [{"quantity": "the whole precursor's adsorption energy on the full layer, in eV", "methods_and_checks": ["Plane-wave PAW DFT on slabs in the DFT code. Learned potentials proposed the structures, r²SCAN+rVV10 converged them, and any other method is a single point on those. Energies have no zero-point terms. Each member has the fastest of its searched reactions, by transition-state theory at 250 °C and 10 Pa, so the sort can change along the series. A product can fall back until its by-product leaves, or until a further step uses it up, which is assumed to take a second. An H atom that splits off an arriving molecule on a metal is assumed not to return. The layer is one packing in a small periodic cell, on an ideal slab, and a missing molecule repeats in every cell. A real layer has a range of gaps, and boundaries and dirt, and can spread aside to make room. A co-reactant can also change it, as by hydrolysing a silane's remaining ligands. So these numbers don't say whether a real film grows. No barrier in a layer has been checked against a measurement. Forty cases on layers were searched again, from another seed and with twice the effort. In r²SCAN+rVV10, 76 bound states moved by 0.06 eV on average (5% of the binding), and three were lower by 0.2 to 0.9 eV. 126 reactions' tops moved by 0.15 eV (13% of their mean distance from the gas's level): 12 were lower by 0.2 to 1.3 eV, and 14 higher by 0.2 to 1.0. So the fastest rate at 250 °C moved over a hundredfold on 17 of 75 faces. Both searches share their potentials and their rules for sites, and can miss the same path. These are calculated steps on ideal slabs, and no forecast of whether or where a film grows, even where the methods agree. A rule that we built on such steps called 22 of 50 published cases of selective deposition rightly (44%), where always saying “no selectivity” gets 25."], "members": [{"member": "bare Cu(111)", "note": "It's held by a transfer of charge, with no bond, and so this depends on its coverage.", "r²SCAN+rVV10": -0.95, "rev-vdW-DF2": -0.81, "optB88-vdW": -0.94}, {"member": "bare Ru(0001)", "note": "It's held by a transfer of charge, with no bond, and so this depends on its coverage.", "r²SCAN+rVV10": -1.7, "rev-vdW-DF2": -1.27, "optB88-vdW": -1.32}, {"member": "bare TiN(100)", "rev-vdW-DF2": -1.45, "optB88-vdW": -1.79}]}, {"quantity": "the energy of the fastest reaction's top on the full layer, from the reactants, in eV", "methods_and_checks": ["Plane-wave PAW DFT on slabs in the DFT code. Learned potentials proposed the structures, r²SCAN+rVV10 converged them, and any other method is a single point on those. Energies have no zero-point terms. Each member has the fastest of its searched reactions, by transition-state theory at 250 °C and 10 Pa, so the sort can change along the series. A product can fall back until its by-product leaves, or until a further step uses it up, which is assumed to take a second. An H atom that splits off an arriving molecule on a metal is assumed not to return. The layer is one packing in a small periodic cell, on an ideal slab, and a missing molecule repeats in every cell. A real layer has a range of gaps, and boundaries and dirt, and can spread aside to make room. A co-reactant can also change it, as by hydrolysing a silane's remaining ligands. So these numbers don't say whether a real film grows. No barrier in a layer has been checked against a measurement. Forty cases on layers were searched again, from another seed and with twice the effort. In r²SCAN+rVV10, 76 bound states moved by 0.06 eV on average (5% of the binding), and three were lower by 0.2 to 0.9 eV. 126 reactions' tops moved by 0.15 eV (13% of their mean distance from the gas's level): 12 were lower by 0.2 to 1.3 eV, and 14 higher by 0.2 to 1.0. So the fastest rate at 250 °C moved over a hundredfold on 17 of 75 faces. Both searches share their potentials and their rules for sites, and can miss the same path. These are calculated steps on ideal slabs, and no forecast of whether or where a film grows, even where the methods agree. A rule that we built on such steps called 22 of 50 published cases of selective deposition rightly (44%), where always saying “no selectivity” gets 25."], "members": [{"member": "bare Cu(111)", "note": "RuO₄ → RuO₃* + O*.", "r²SCAN+rVV10": -1.33, "rev-vdW-DF2": -0.5, "optB88-vdW": -0.69}, {"member": "bare Ru(0001)", "note": "RuO₄ → RuO₃* + O*, where the product has changes beyond this equation (1 more O parted from the Ru). Somewhere on its path inhibitors have moved across the face, with no barrier calculated for that. Somewhere on its path other bonds changed too, or an inhibitor was pushed up.", "r²SCAN+rVV10": -3.09, "rev-vdW-DF2": -2.16, "optB88-vdW": -2.11}, {"member": "bare TiN(100)", "note": "RuO₄ → RuO₃* + O*. Its top is a constrained structure, and no saddle. Somewhere on its path other bonds changed too, or an inhibitor was pushed up.", "r²SCAN+rVV10": -5.28, "rev-vdW-DF2": -4.09, "optB88-vdW": -4.58}], "agreement": {"margin": 0.1, "all methods": {"on_each_member's_sign": {"agree": 3, "disagree": 0}, "on_each_pair's_order": {"agree": 3, "disagree": 0}}, "rev-vdW-DF2 against r²SCAN+rVV10": {"on_each_member's_sign": {"agree": 3, "disagree": 0}, "on_each_pair's_order": {"agree": 3, "disagree": 0}, "mean_difference": 0.983, "mean_absolute_difference_as_percent_of_the_mean_size": 30.4, "mean_absolute_difference_in_changes_between_members_as_percent_of_their_mean_size": 9.1}, "optB88-vdW against r²SCAN+rVV10": {"on_each_member's_sign": {"agree": 3, "disagree": 0}, "on_each_pair's_order": {"agree": 3, "disagree": 0}, "mean_difference": 0.773, "mean_absolute_difference_as_percent_of_the_mean_size": 23.9, "mean_absolute_difference_in_changes_between_members_as_percent_of_their_mean_size": 8.6}}}, {"quantity": "the whole precursor's adsorption energy on the layer with one molecule missing, in eV", "methods_and_checks": ["Plane-wave PAW DFT on slabs in the DFT code. Learned potentials proposed the structures, r²SCAN+rVV10 converged them, and any other method is a single point on those. Energies have no zero-point terms. Each member has the fastest of its searched reactions, by transition-state theory at 250 °C and 10 Pa, so the sort can change along the series. A product can fall back until its by-product leaves, or until a further step uses it up, which is assumed to take a second. An H atom that splits off an arriving molecule on a metal is assumed not to return. The layer is one packing in a small periodic cell, on an ideal slab, and a missing molecule repeats in every cell. A real layer has a range of gaps, and boundaries and dirt, and can spread aside to make room. A co-reactant can also change it, as by hydrolysing a silane's remaining ligands. So these numbers don't say whether a real film grows. No barrier in a layer has been checked against a measurement. Forty cases on layers were searched again, from another seed and with twice the effort. In r²SCAN+rVV10, 76 bound states moved by 0.06 eV on average (5% of the binding), and three were lower by 0.2 to 0.9 eV. 126 reactions' tops moved by 0.15 eV (13% of their mean distance from the gas's level): 12 were lower by 0.2 to 1.3 eV, and 14 higher by 0.2 to 1.0. So the fastest rate at 250 °C moved over a hundredfold on 17 of 75 faces. Both searches share their potentials and their rules for sites, and can miss the same path. These are calculated steps on ideal slabs, and no forecast of whether or where a film grows, even where the methods agree. A rule that we built on such steps called 22 of 50 published cases of selective deposition rightly (44%), where always saying “no selectivity” gets 25."], "members": [{"member": "bare Cu(111)", "r²SCAN+rVV10": -3.01, "rev-vdW-DF2": -2.25, "optB88-vdW": -2.39}, {"member": "bare Ru(0001)", "r²SCAN+rVV10": -3.51, "rev-vdW-DF2": -3.04, "optB88-vdW": -3.15}, {"member": "bare TiN(100)", "note": "No sound bound state of the whole precursor was found."}], "agreement": {"margin": 0.1, "all methods": {"on_each_member's_sign": {"agree": 2, "disagree": 0}, "on_each_pair's_order": {"agree": 1, "disagree": 0}}, "rev-vdW-DF2 against r²SCAN+rVV10": {"on_each_member's_sign": {"agree": 2, "disagree": 0}, "on_each_pair's_order": {"agree": 1, "disagree": 0}, "mean_difference": 0.615, "mean_absolute_difference_as_percent_of_the_mean_size": 18.9, "mean_absolute_difference_in_changes_between_members_as_percent_of_their_mean_size": 58.0}, "optB88-vdW against r²SCAN+rVV10": {"on_each_member's_sign": {"agree": 2, "disagree": 0}, "on_each_pair's_order": {"agree": 1, "disagree": 0}, "mean_difference": 0.49, "mean_absolute_difference_as_percent_of_the_mean_size": 15.0, "mean_absolute_difference_in_changes_between_members_as_percent_of_their_mean_size": 52.0}}}, {"quantity": "the energy of the fastest reaction's top on the layer with one molecule missing, from the reactants, in eV", "methods_and_checks": ["Plane-wave PAW DFT on slabs in the DFT code. Learned potentials proposed the structures, r²SCAN+rVV10 converged them, and any other method is a single point on those. Energies have no zero-point terms. Each member has the fastest of its searched reactions, by transition-state theory at 250 °C and 10 Pa, so the sort can change along the series. A product can fall back until its by-product leaves, or until a further step uses it up, which is assumed to take a second. An H atom that splits off an arriving molecule on a metal is assumed not to return. The layer is one packing in a small periodic cell, on an ideal slab, and a missing molecule repeats in every cell. A real layer has a range of gaps, and boundaries and dirt, and can spread aside to make room. A co-reactant can also change it, as by hydrolysing a silane's remaining ligands. So these numbers don't say whether a real film grows. No barrier in a layer has been checked against a measurement. Forty cases on layers were searched again, from another seed and with twice the effort. In r²SCAN+rVV10, 76 bound states moved by 0.06 eV on average (5% of the binding), and three were lower by 0.2 to 0.9 eV. 126 reactions' tops moved by 0.15 eV (13% of their mean distance from the gas's level): 12 were lower by 0.2 to 1.3 eV, and 14 higher by 0.2 to 1.0. So the fastest rate at 250 °C moved over a hundredfold on 17 of 75 faces. Both searches share their potentials and their rules for sites, and can miss the same path. These are calculated steps on ideal slabs, and no forecast of whether or where a film grows, even where the methods agree. A rule that we built on such steps called 22 of 50 published cases of selective deposition rightly (44%), where always saying “no selectivity” gets 25."], "members": [{"member": "bare Cu(111)", "note": "RuO₄ → RuO₃* + O*. Somewhere on its path inhibitors have moved across the face, with no barrier calculated for that.", "r²SCAN+rVV10": -2.35, "rev-vdW-DF2": -1.34, "optB88-vdW": -1.46}, {"member": "bare Ru(0001)", "note": "RuO₄ → RuO₃* + O*. Its top is a constrained structure, and no saddle. Somewhere on its path inhibitors have moved across the face, with no barrier calculated for that.", "r²SCAN+rVV10": -3.83, "rev-vdW-DF2": -3.22, "optB88-vdW": -3.26}], "agreement": {"margin": 0.1, "all methods": {"on_each_member's_sign": {"agree": 2, "disagree": 0}, "on_each_pair's_order": {"agree": 1, "disagree": 0}}, "rev-vdW-DF2 against r²SCAN+rVV10": {"on_each_member's_sign": {"agree": 2, "disagree": 0}, "on_each_pair's_order": {"agree": 1, "disagree": 0}, "mean_difference": 0.81, "mean_absolute_difference_as_percent_of_the_mean_size": 26.2, "mean_absolute_difference_in_changes_between_members_as_percent_of_their_mean_size": 27.0}, "optB88-vdW against r²SCAN+rVV10": {"on_each_member's_sign": {"agree": 2, "disagree": 0}, "on_each_pair's_order": {"agree": 1, "disagree": 0}, "mean_difference": 0.73, "mean_absolute_difference_as_percent_of_the_mean_size": 23.6, "mean_absolute_difference_in_changes_between_members_as_percent_of_their_mean_size": 21.6}}}]}